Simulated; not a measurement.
{"material": "P6₃/mmc GaSe(0001) on Fm-3m K₂S(111)", "family": "junctions of semiconductors and insulators", "design": {"substrate": "K2S", "film": "GaSe P6_3/mmc", "fit": 1}, "method": "One abrupt interface between two stoichiometric slabs in vacuum, at 0 K, with the film strained to the substrate. Each crystal was relaxed beforehand in r²SCAN+rVV10 in VASP. The learned potential PET-MAD ranked its faces and endings, and with D3 chose the arrangement, and but for a ferromagnet set the film's thinning and inner displacements and each slab's far face, which DFT holds as they are. r²SCAN+rVV10 in our DFT code (PAW, 480 eV, dipole correction) relaxed up to 6 Å on each side of the interface, and the same atoms of each slab alone, for up to three pairs of endings. The values are those of the pair with the highest work of separation less what its two cuts cost in the potential. Band edges are those of the unstrained bulk crystals in HSE06, plus any spin–orbit shift from r²SCAN in VASP, lined up by the atoms' potentials in each slab's middle, and followed to the interface along any field there.", "check_against_measurements": {"summary": "The valence offsets were compared with published measurements on 103 pairs, whatever face was measured, and the conduction offsets on 40, many of them derived from measured gaps. They were 0.91 and 0.93 eV off (root mean square). Half of the valence offsets were within 0.38 eV, but 19 missed by over 1 eV, and the worst by 3.9 eV. Sorted afterwards, those with a face that is said to be made neutral by a partly filled plane, or with a warning of a field, did no better than predicting no change, and those with a gap of over 6 eV were about 1.2 eV off. The work and the dipole are unchecked. About a fifth of the library was added after this comparison: most of its magnets, ordered alloys and semimetals, every crystal of over 24 atoms, and those with Pr, Nd or a noble gas.", "properties": {"valence offset": {"bar": "missed, with a mean error in a change of 0.92 eV, against a bar of 0.35 and 1.76 for predicting no change", "least_change_taken_as_resolved": "0.95 eV"}, "conduction offset": {"bar": "missed, with a mean error in a change of 0.70 eV, against a bar of 0.35 and 1.42 for predicting no change", "least_change_taken_as_resolved": "0.95 eV"}}}, "known_limit": "Our DFT code often warns that a k-mesh, which is shifted off Γ, lacks the crystal's symmetry. For 107 bulk crystals with that warning, the HSE06 gaps were within 0.1 eV of VASP's. Its effect on the slabs is untested.", "warnings": ["Nothing tests whether the two crystals would react, or whether this interface could be grown. Other faces, endings or oxygen contents can give very different values."], "caution": "Some of these results are doubtful; see the notes after them.", "substrate": {"formula": "K2S", "space_group": "Fm-3m", "lattice_lengths_A": [7.365, 7.365, 7.365], "face": "(111)", "cells_in_the_ending": 1, "outer_planes_before_relaxing": "K, S at 1.1 Å, K at 2.1 Å", "hse06_gap_eV": 3.36, "spin_orbit_coupling_included": false, "bare_ionisation_energy_eV": 3.84, "bare_electron_affinity_eV": 0.49}, "film": {"formula": "GaSe", "space_group": "P6_3/mmc", "lattice_lengths_A": [3.757, 3.757, 16.024], "face": "(0001)", "cells_in_the_ending": 1, "outer_planes_before_relaxing": "Se, Ga at 1.2 Å", "hse06_gap_eV": 1.79, "spin_orbit_coupling_included": true, "bare_ionisation_energy_eV": 5.53, "bare_electron_affinity_eV": 3.74}, "fit": "7 cells of GaSe(0001) on 4 of K₂S(111), with [41-50] along [10-1], in 94.0 Å² and 144 atoms; the film is strained by +4.8% and +4.8% in the plane and −2.6% along its normal", "values": {"valence_offset_eV": -0.6, "conduction_offset_eV": -2.16, "work_of_separation_J_per_m2": 0.19, "shortest_distance_across_A": 3.32, "interface_dipole_eV": 1.09, "alignment": "staggered (type II), with the lower conduction edge in GaSe and the higher valence edge in K₂S"}, "standard_errors": {}, "definitions": {"valence_offset_eV": "The film's valence edge less the substrate's.", "conduction_offset_eV": "The film's conduction edge less the substrate's.", "work_of_separation_J_per_m2": "The energy to part the interface into two relaxed slabs, with the film still strained.", "shortest_distance_across_A": "The shortest distance between an atom of the substrate and one of the film.", "interface_dipole_eV": "How far joining raises the film's levels against the substrate's, from where a common vacuum level puts them."}, "search": ["the learned potential PET-MAD, with D3's dispersion, relaxed 32 placings, and has a work of separation of 0.34 J/m² for this one", "K₂S ends, before relaxing and in one cell of its face, in K, S at 1.1 Å, K at 2.1 Å", "GaSe ends, before relaxing and in one cell of its face, in Se, Ga at 1.2 Å"], "other_endings": [], "bonding": "shortest distance across 3.32 Å (Se–K, the film's atom first); contacts within 1.17 times their covalent radii and 0.7 Å of both atoms' shortest: Se–K 7.4 per nm² at 3.32–3.67 Å", "structure": {"cell_A": [[10.416, 0.0, 0.0], [-5.208, 9.021, 0.0], [0.0, 0.0, 56.0]], "symbols": "K S K K S K K S K K S K K S K K S K K S K K S K K S K K S K K S K K S K K S K K S K K S K K S K K S K K S K K S K K S K Se Ga Ga Se Se Ga Ga Se Se Ga Ga Se Se Ga Ga Se Se Ga Ga Se Se Ga Ga Se Se Ga Ga Se Se Ga Ga Se Se Ga Ga Se Se Ga Ga Se Se Ga Ga Se Se Ga Ga Se Se Ga Ga Se Se Ga Ga Se Se Ga Ga Se Se Ga Ga Se Se Ga Ga Se Se Ga Ga Se Se Ga Ga Se Se Ga Ga Se Se Ga Ga Se", "substrate_atoms": 60, "positions_from_the_learned_potential_A": [[2.61, 1.51, 6.73], [0.01, 3.01, 7.78], [-2.59, 4.52, 8.86], [-0.0, 3.01, 10.98], [-2.6, 4.51, 12.02], [2.6, 1.5, 13.09], [-2.6, 4.51, 15.21], [2.6, 1.5, 16.28], [0.0, 3.01, 17.34], [2.6, 1.5, 19.47], [0.0, 3.01, 20.53], [7.81, 4.51, 21.64], [-0.02, 3.01, 23.78], [5.22, 9.0, 24.74], [2.61, 1.49, 25.77], [0.0, 6.02, 6.73], [-2.6, 7.52, 7.78], [0.01, 0.01, 8.86], [-2.61, 7.52, 10.98], [5.21, 9.02, 12.02], [-0.0, 6.01, 13.09], [5.21, 9.02, 15.21], [0.0, 6.01, 16.28], [-2.6, 7.52, 17.34], [0.0, 6.01, 19.47], [-2.6, 7.52, 20.53], [-5.21, 9.02, 21.64], [-2.6, 7.48, 23.78], [7.82, 4.5, 24.76], [0.01, 6.0, 26.0], [7.82, 1.51, 6.73], [5.21, 3.01, 7.78], [2.61, 4.52, 8.86], [5.2, 3.01, 10.98], [2.6, 4.51, 12.02], [7.81, 1.5, 13.09], [2.6, 4.51, 15.21], [7.81, 1.5, 16.28], [5.21, 3.01, 17.34], [7.81, 1.5, 19.47], [5.21, 3.01, 20.53], [2.6, 4.51, 21.63], [5.23, 3.0, 23.78], [0.01, 9.01, 24.74], [7.82, 1.49, 26.0], [5.21, 6.02, 6.73], [2.61, 7.52, 7.78], [5.22, 0.01, 8.86], [2.6, 7.52, 10.98], [0.0, 9.02, 12.02], [5.21, 6.01, 13.09], [0.0, 9.02, 15.21], [5.21, 6.01, 16.28], [2.6, 7.52, 17.34], [5.21, 6.01, 19.47], [2.6, 7.52, 20.53], [5.21, 0.0, 21.64], [2.61, 7.51, 23.78], [2.6, 4.5, 24.74], [5.2, 6.0, 26.0], [-3.39, 6.63, 49.27], [4.79, 7.06, 48.19], [4.79, 7.06, 45.74], [-3.39, 6.63, 44.66], [4.8, 7.06, 41.46], [-3.39, 6.63, 40.38], [-3.39, 6.63, 37.94], [4.8, 7.06, 36.85], [-3.39, 6.64, 33.66], [4.8, 7.07, 32.59], [4.79, 7.06, 30.14], [-3.39, 6.64, 29.02], [3.3, 5.34, 49.27], [1.07, 5.77, 48.19], [1.07, 5.78, 45.74], [3.3, 5.35, 44.66], [1.08, 5.77, 41.46], [3.31, 5.34, 40.38], [3.31, 5.34, 37.94], [1.08, 5.77, 36.85], [3.31, 5.35, 33.66], [1.08, 5.77, 32.59], [1.07, 5.78, 30.14], [3.31, 5.35, 29.02], [6.28, 2.77, 49.27], [4.05, 3.2, 48.19], [4.05, 3.2, 45.74], [6.28, 2.77, 44.66], [4.05, 3.19, 41.46], [6.29, 2.76, 40.38], [6.28, 2.76, 37.94], [4.05, 3.19, 36.85], [6.28, 2.77, 33.66], [4.06, 3.2, 32.59], [4.07, 3.21, 30.13], [6.29, 2.76, 29.0], [-0.42, 4.06, 49.27], [7.77, 4.48, 48.19], [7.77, 4.49, 45.74], [-0.42, 4.06, 44.66], [7.77, 4.48, 41.46], [-0.41, 4.05, 40.38], [-0.41, 4.05, 37.94], [7.77, 4.48, 36.85], [-0.41, 4.06, 33.66], [7.77, 4.49, 32.57], [7.78, 4.48, 30.11], [-0.4, 4.06, 29.0], [2.56, 1.48, 49.27], [0.33, 1.91, 48.19], [0.33, 1.91, 45.74], [2.56, 1.48, 44.66], [0.33, 1.9, 41.46], [2.57, 1.47, 40.38], [2.56, 1.48, 37.94], [0.33, 1.91, 36.85], [2.56, 1.48, 33.66], [0.33, 1.91, 32.59], [0.31, 1.92, 30.13], [2.57, 1.48, 29.08], [0.33, 7.92, 49.27], [-1.91, 8.35, 48.19], [-1.9, 8.35, 45.74], [0.33, 7.92, 44.66], [-1.9, 8.35, 41.46], [0.33, 7.92, 40.38], [0.33, 7.92, 37.94], [-1.9, 8.35, 36.85], [0.33, 7.92, 33.66], [-1.9, 8.35, 32.59], [-1.89, 8.34, 30.14], [0.34, 7.92, 29.02], [9.25, 0.19, 49.27], [7.02, 0.62, 48.19], [7.02, 0.62, 45.74], [9.25, 0.19, 44.66], [7.03, 0.61, 41.46], [9.26, 0.19, 40.38], [9.26, 0.19, 37.94], [7.03, 0.62, 36.85], [9.26, 0.19, 33.66], [7.02, 0.62, 32.59], [7.04, 0.62, 30.14], [9.26, 0.19, 29.02]], "relaxed_positions_A": [[2.61, 1.51, 6.73], [0.01, 3.01, 7.78], [-2.59, 4.52, 8.86], [-0.0, 3.01, 10.98], [-2.6, 4.51, 12.02], [2.6, 1.5, 13.09], [-2.6, 4.51, 15.21], [2.6, 1.5, 16.28], [0.0, 3.01, 17.34], [2.6, 1.5, 19.47], [0.0, 3.01, 20.53], [7.81, 4.51, 21.61], [-0.02, 3.01, 23.74], [5.2, 9.01, 24.79], [2.61, 1.5, 25.75], [0.0, 6.02, 6.73], [-2.6, 7.52, 7.78], [0.01, 0.01, 8.86], [-2.61, 7.52, 10.98], [5.21, 9.02, 12.02], [0.0, 6.01, 13.09], [5.21, 9.02, 15.21], [0.0, 6.01, 16.28], [-2.6, 7.52, 17.34], [0.0, 6.01, 19.47], [-2.6, 7.52, 20.53], [-5.21, 9.02, 21.61], [-2.6, 7.49, 23.74], [7.81, 4.5, 24.83], [0.0, 6.01, 25.93], [7.82, 1.51, 6.73], [5.21, 3.01, 7.78], [2.61, 4.52, 8.86], [5.2, 3.01, 10.98], [2.6, 4.51, 12.02], [7.81, 1.5, 13.09], [2.6, 4.51, 15.21], [7.81, 1.5, 16.28], [5.21, 3.01, 17.34], [7.81, 1.5, 19.47], [5.21, 3.01, 20.53], [2.6, 4.51, 21.61], [5.23, 3.01, 23.74], [0.01, 9.01, 24.79], [7.82, 1.49, 25.93], [5.21, 6.02, 6.73], [2.61, 7.52, 7.78], [5.22, 0.01, 8.86], [2.6, 7.52, 10.98], [0.0, 9.02, 12.02], [5.21, 6.01, 13.09], [0.0, 9.02, 15.21], [5.21, 6.01, 16.28], [2.6, 7.52, 17.34], [5.21, 6.01, 19.47], [2.6, 7.52, 20.53], [5.21, -0.0, 21.61], [2.61, 7.51, 23.73], [2.6, 4.51, 24.79], [5.2, 6.01, 25.93], [-3.39, 6.63, 49.22], [4.79, 7.06, 48.14], [4.79, 7.06, 45.69], [-3.39, 6.63, 44.61], [4.8, 7.06, 41.41], [-3.38, 6.63, 40.33], [-3.39, 6.63, 37.89], [4.8, 7.06, 36.8], [-3.39, 6.63, 33.61], [4.8, 7.07, 32.54], [4.79, 7.06, 30.1], [-3.39, 6.64, 29.01], [3.3, 5.34, 49.22], [1.07, 5.77, 48.14], [1.07, 5.77, 45.69], [3.3, 5.34, 44.61], [1.08, 5.77, 41.41], [3.31, 5.34, 40.33], [3.31, 5.34, 37.89], [1.08, 5.77, 36.8], [3.31, 5.35, 33.61], [1.08, 5.77, 32.54], [1.08, 5.78, 30.1], [3.31, 5.35, 29.0], [6.28, 2.77, 49.22], [4.05, 3.19, 48.14], [4.05, 3.2, 45.69], [6.28, 2.77, 44.61], [4.06, 3.19, 41.41], [6.29, 2.76, 40.33], [6.29, 2.76, 37.89], [4.05, 3.19, 36.8], [6.29, 2.77, 33.61], [4.06, 3.2, 32.54], [4.06, 3.22, 30.1], [6.28, 2.76, 29.0], [-0.42, 4.05, 49.22], [7.77, 4.48, 48.14], [7.77, 4.48, 45.69], [-0.42, 4.05, 44.61], [7.78, 4.48, 41.41], [-0.41, 4.05, 40.33], [-0.41, 4.05, 37.89], [7.77, 4.48, 36.8], [-0.41, 4.06, 33.61], [7.77, 4.49, 32.53], [7.77, 4.49, 30.08], [-0.41, 4.06, 29.0], [2.56, 1.48, 49.22], [0.33, 1.91, 48.14], [0.33, 1.91, 45.69], [2.56, 1.48, 44.61], [0.34, 1.9, 41.41], [2.57, 1.47, 40.33], [2.57, 1.47, 37.89], [0.33, 1.9, 36.8], [2.57, 1.48, 33.61], [0.33, 1.91, 32.54], [0.31, 1.91, 30.1], [2.57, 1.48, 29.08], [0.33, 7.92, 49.22], [-1.9, 8.35, 48.14], [-1.9, 8.35, 45.69], [0.33, 7.92, 44.61], [-1.9, 8.35, 41.41], [0.34, 7.92, 40.33], [0.33, 7.92, 37.89], [-1.9, 8.35, 36.8], [0.33, 7.92, 33.61], [-1.9, 8.35, 32.54], [-1.89, 8.33, 30.1], [0.34, 7.92, 29.0], [9.26, 0.19, 49.22], [7.02, 0.62, 48.14], [7.03, 0.62, 45.69], [9.26, 0.19, 44.61], [7.03, 0.61, 41.41], [9.26, 0.18, 40.33], [9.26, 0.18, 37.89], [7.03, 0.61, 36.8], [9.26, 0.19, 33.61], [7.03, 0.62, 32.54], [7.03, 0.62, 30.1], [9.26, 0.19, 29.0]], "largest_force_eV_per_A": 0.016}, "notes_on_the_results": {"warnings": ["The joined cell has next to no gap in r²SCAN, so the offsets depend on how the states there are filled."]}, "run_times": ["structure search with the learned potential PET-MAD and D3 (144 atoms): 202 s on 16 vCPUs (AMD EPYC).", "r²SCAN+rVV10 potentials and edges of a bulk crystal in our DFT code, 2 runs (3 to 8 atoms): 7 to 11 s each on 16 vCPUs (AMD EPYC, Intel Xeon).", "HSE06 band edges of a bulk crystal in our DFT code, 2 runs (3 to 8 atoms): 7 to 8 s each on 16 vCPUs (AMD EPYC).", "r²SCAN+rVV10 relaxation of a slab in our DFT code, 3 runs (60 to 144 atoms): 27 to 1,989 s each on 16 vCPUs (AMD EPYC, Intel Xeon).", "r²SCAN+rVV10 single point of a slab in our DFT code (144 atoms): 427 s on 60 vCPUs (Intel Xeon).", "r²SCAN+rVV10 single point of a slab in our DFT code, 2 runs (60 to 84 atoms): 78 to 153 s each on 16 vCPUs (AMD EPYC)."]}